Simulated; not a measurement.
{"formula": "Sc2RhGeSi", "space_group": "C2/m", "property": "plasma frequency and Fermi velocity", "method": {"name": "r²SCAN", "program": "The DFT code and BoltzTraP2 26.3.1", "known_error": "In our tests on 28 metals, its plasma frequencies missed the measured ones by 13% in the median and were mostly too high, most of all in the magnets Fe and FeSn, at 1.7 and 2.6 times the measured."}, "notes": ["BoltzTraP2 interpolated the bands from 326 irreducible k-points. The sums over the Fermi surface are at 300 K, without spin–orbit coupling. The plasma frequency is Drude's, unscreened. All electrons are taken to have one mean free path λ, which isn't calculated. Correlations that make electrons heavier are left out."], "values": {"plasma_frequency_eV": 2.56, "rms_fermi_velocity_1e5_m_per_s": 3.0, "resistivity_times_mean_free_path_1e-16_ohm_m2": 23.9, "lowest_plasma_frequency_eV": 2.13, "highest_plasma_frequency_eV": 2.78, "resistivity_times_mean_free_path_along_best_axis_1e-16_ohm_m2": 20.3, "resistivity_times_mean_free_path_along_worst_axis_1e-16_ohm_m2": 32.3}, "structure": {"cell": {"a": 10.129, "b": 4.044, "c": 9.623, "beta": 118.27}, "sites": [["Sc", "4i", 0.0005, 0, 0.1715], ["Sc", "4i", 0.1805, 0, 0.6107], ["Rh", "4i", 0.2718, 0, 0.1245], ["Ge", "4i", 0.4738, 0, 0.6215], ["Si", "4i", 0.3628, 0, 0.9306]], "relaxed_in": "r²SCAN", "starting_structure": "a guess, made by putting other elements into another crystal's structure, and relaxing or resizing it with learned potentials"}, "ground_state": {"method": "r²SCAN", "program": "dft", "energy_above_hull_meV_per_atom": 5, "magnetic_order": "none"}, "notes_on_the_results": {"notes": ["The plasma frequency is 2.78 eV along b, 2.72 at 11° from a and 2.13 at 11° from the normal to the ab plane, with a root mean square of 2.56. On their own k-mesh, these sums have 0.49 states per eV and atom at the Fermi level.", "The resistivity times λ is 20.3 × 10⁻¹⁶ Ω m² along b, 22.1 at 15° from a and 32.3 at 15° from the normal to the ab plane, with a harmonic mean of 23.9."]}, "run_times": {"this_property": ["r²SCAN single point with band energies, 3 runs (10 atoms, 288 k-points): from 12 s (bands at 326 k-points) to 24 s (bands at 320 k-points) on 16 vCPUs (AMD EPYC), summing to 50 s.", "BoltzTraP2, band interpolation and Boltzmann transport, 2 runs (10 atoms, 6 bands): 3 s (134 irreducible k-points) and 3 s (326 irreducible k-points) on 4 vCPUs (Intel Xeon).", "Together these used 14 vCPU-minutes."]}}